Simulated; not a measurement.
{"material": "I4/mcm Zr₂Ni(101) on R3c LiTaO₃(11-20)", "family": "metals on semiconductors and insulators", "design": {"substrate": "LiTaO3", "film": "Zr2Ni", "fit": 1}, "method": "One abrupt interface between two stoichiometric slabs in vacuum, at 0 K, with the film strained to the substrate. Indices are on the axes of each space group's standard setting. Each crystal was relaxed beforehand in r²SCAN+rVV10 in VASP. The learned potential PET-MAD ranked its faces and endings, and with D3 chose the arrangement, and but for magnetic metals and some other magnets set the film's thinning and inner displacements and each slab's far face, which DFT holds as they are. r²SCAN+rVV10 in our DFT code (PAW, 480 eV, dipole correction) relaxed up to 6 Å on each side of the interface, and the same atoms of each slab alone, for up to three pairs of endings. The values are those of the pair with the highest work of separation less the cost of its two cuts, which is the potential's less what the bare slabs gain in DFT. Band edges are those of the unstrained bulk crystals in HSE06, plus any spin–orbit shift from r²SCAN in VASP, lined up by the atoms' potentials in each slab's middle, and followed to the interface along any field there.", "check_against_measurements": {"summary": "The barriers were compared with published measurements on 249 pairs, whatever face was measured and with a pair's two barriers related by its measured gap, and were 0.45 eV off for electrons and 0.53 for holes (root mean square), with the largest misses on wide gaps. Their differences between two substrates under one metal beat predicting none, though for electrons only narrowly without the gaps of over 5 eV, but those between two metals on one substrate didn't: they were 0.44 eV off against 0.38, though 70% of those measured at 0.2 eV or more had the right sign. The works were compared with those of 62 pairs, mostly from liquid drops on ceramics or glass and then raised by 28% (the median by which the solid metals' calculated surface energies exceed their liquids' measured surface tensions), and were 0.76 J/m² too high on average, most of all on nitrides, SiC and diamond, and their differences were worse than predicting none (1.04 against 0.54 J/m²). The dipole is unchecked. Where two metals' barriers were calculated to differ by 0.65 eV or more, the measured difference was typically a third of that, so a ranking of metals is the calculation's, and may not hold in real contacts. The 25 electron barriers that were calculated at 0.6 eV or less, with 1.5 eV or more for holes, were 0.5 eV too low on average. About a fifth of the library was added after this comparison: most of its magnets, ordered alloys and semimetals, every crystal of over 24 atoms, and those with Pr, Nd or a noble gas. Eleven electron barriers with those metals, seven of them Cr's, were then 0.77 eV off, or 0.43 without Cr on BN, which was 2.2 eV too low. Three more were stopped unfinished.", "properties": {"electron barrier": {"bar": "missed, with an error in a change of substrate of 0.63 eV, against a bar of 0.40 and 1.31 for predicting no change", "least_change_taken_as_resolved": "0.65 eV"}, "hole barrier": {"bar": "missed, with an error in a change of substrate of 0.80 eV, against a bar of 0.40 and 1.71 for predicting no change", "least_change_taken_as_resolved": "0.8 eV"}}, "failed": {"a barrier's change between two metals on one substrate": "an error of 0.44 eV, against a bar of 0.40 and 0.38 for predicting no change", "work of separation": "an error in a change of 1.04 J/m², against a bar of 0.45 and 0.54 for predicting no change"}}, "known_limit": "Against measurements of liquid metals on crystals with a gap, this method's works of separation did worse than predicting no change. They are those of ideal, clean faces, and can be many times the measured ones, above all on diamond, SiC and nitrides. Our DFT code often warns that a k-mesh, which is shifted off Γ, lacks the crystal's symmetry. For 107 bulk crystals with that warning, the HSE06 gaps were within 0.1 eV of VASP's. Its effect on the slabs is untested.", "warnings": ["Nothing tests how far the two crystals would react in time, or whether this interface could be grown. Other faces, endings or oxygen contents can give very different values."], "caution": "Some of these results are doubtful; see the notes after them.", "substrate": {"formula": "LiTaO3", "space_group": "R3c", "lattice_lengths_A": [5.113, 5.113, 13.757], "face": "(11-20)", "cells_in_the_ending": 1, "outer_planes_before_relaxing": "O₂, O at 0.3 Å, Li₂Ta₂ at 1.0 Å, O₂ at 1.8 Å", "on_the_relaxed_bare_face": "each element's outermost atom lies at a depth of 0.0 Å for O, 0.7 Å for Li and 0.9 Å for Ta", "hse06_gap_eV": 5.24, "r2scan_rvv10_gap_without_spin_orbit_coupling_eV": 4.32, "spin_orbit_coupling_included": true, "bare_ionisation_energy_eV": 8.36, "bare_electron_affinity_eV": 3.12}, "film": {"formula": "Zr2Ni", "space_group": "I4/mcm", "lattice_lengths_A": [6.451, 6.451, 5.235], "face": "(101)", "cells_in_the_ending": 1, "outer_planes_before_relaxing": "Zr, Ni at 0.3 Å, Zr at 0.7 Å, Zr at 2.0 Å", "on_the_relaxed_bare_face": "each element's outermost atom lies at a depth of 0.0 Å for Zr and 0.3 Å for Ni", "note": "The lattice lengths are the unstrained crystal's, and the bare levels the strained film's.", "bare_work_function_eV": 3.64}, "fit": "3 cells of Zr₂Ni(101) on 2 of LiTaO₃(11-20), with [1-1-1] along [1-10-1], in 81.2 Å² and 214 atoms; the film is strained by +3.7% and −2.6% in the plane and −0.2% along its normal", "values": {"electron_barrier_eV": 0.48, "hole_barrier_eV": 4.77, "work_of_separation_J_per_m2": 2.28, "shortest_distance_across_A": 1.93, "interface_dipole_eV": 0.05}, "standard_errors": {"work_of_separation_J_per_m2": 0.06, "interface_dipole_eV": 0.35, "shortest_distance_across_A": 0.07}, "definitions": {"electron_barrier_eV": "The substrate's conduction edge less the Fermi level.", "hole_barrier_eV": "The Fermi level less the substrate's valence edge.", "work_of_separation_J_per_m2": "The energy to part the interface into two relaxed slabs, with the film still strained.", "shortest_distance_across_A": "The shortest distance between an atom of the substrate and one of the film.", "interface_dipole_eV": "How far joining raises the film's levels against the substrate's, from where a common vacuum level puts them.", "standard_errors": "Rough allowances for tied endings, a field in a slab, charge in r²SCAN's bands or a semimetal's gap on the k-mesh. They aren't statistical, and leave out the method's own error."}, "search": ["the learned potential PET-MAD, with D3's dispersion, relaxed 32 placings of 2 pairs of endings, and has a work of separation of 2.52 J/m² for this one", "LiTaO₃ ends, before relaxing and in one cell of its face, in O₂, O at 0.3 Å, Li₂Ta₂ at 1.0 Å, O₂ at 1.8 Å", "Zr₂Ni ends, before relaxing and in one cell of its face, in Zr, Ni at 0.3 Å, Zr at 0.7 Å, Zr at 2.0 Å"], "other_endings": ["in the same DFT with LiTaO₃ ending in O, O at 0.7 Å, O at 1.0 Å, Li₂Ta₂ at 1.6 Å (the cut goes through a plane of O₃, and leaves it partly filled, with O), which ranks 0.10 J/m² behind: electron barrier 0.47 eV, hole barrier 4.77 eV, dipole −0.65 eV and work of separation 2.16 J/m², with a bare ionisation energy of 9.06 eV for LiTaO₃ and Ni–O nearest across (its joined cell's furthest atom, of O, moved 0.88 Å)", "another pair of endings ties with the first, in this ranking or in the potential's alone, so its values could have come first"], "bonding": "shortest distance across 1.93 Å (Ni–O, the film's atom first); contacts within 1.17 times their covalent radii and 0.7 Å of both atoms' shortest: Ni–O 1.2 per nm² at 1.93 Å, Zr–O 13.5 per nm² at 2.03–2.46 Å, Ni–Ta 1.2 per nm² at 2.43 Å, Zr–Ta 1.2 per nm² at 2.85 Å", "structure": {"cell_A": [[5.454, 0.0, 0.0], [1.321, 14.892, 0.0], [0.0, 0.0, 46.08]], "symbols": "O O O Li Li Ta Ta O O O O O O Li Li Ta Ta O O O O O O Li Li Ta Ta O O O O O O Li Li Ta Ta O O O O O O Li Li Ta Ta O O O O O O Li Li Ta Ta O O O O O O Li Li Ta Ta O O O O O O Li Li Ta Ta O O O O O O Li Li Ta Ta O O O O O O Li Li Ta Ta O O O O O O Li Li Ta Ta O O O O O O Li Li Ta Ta O O O O O O Li Li Ta Ta O O O O O O Li Li Ta Ta O O O O O O Li Li Ta Ta O O O O O O Li Li Ta Ta O O O Zr Ni Zr Zr Ni Zr Zr Ni Zr Zr Ni Zr Zr Ni Zr Zr Ni Zr Zr Ni Zr Zr Ni Zr Zr Ni Zr Zr Ni Zr Zr Ni Zr Zr Ni Zr Zr Ni Zr Zr Ni Zr Zr Ni Zr Zr Ni Zr Zr Ni Zr Zr Ni Zr", "substrate_atoms": 160, "positions_from_the_learned_potential_A": [[1.46, 1.0, 7.14], [3.68, 5.32, 7.24], [5.58, 3.39, 7.37], [2.63, 3.69, 7.84], [3.95, 14.62, 7.83], [5.25, 5.17, 8.15], [5.5, 1.57, 8.05], [5.44, 7.13, 8.2], [3.5, 2.04, 8.91], [1.66, 4.83, 9.08], [4.47, 4.71, 9.79], [0.75, 1.89, 9.74], [2.9, 7.15, 9.95], [0.18, 0.11, 10.76], [0.43, 3.65, 10.69], [2.66, 1.63, 10.53], [2.77, 5.36, 10.61], [2.5, 3.41, 11.25], [1.07, 5.75, 11.55], [4.1, 1.02, 11.59], [1.32, 1.06, 12.17], [3.78, 5.69, 12.27], [5.24, 3.43, 12.53], [3.09, 3.74, 13.18], [2.76, 0.02, 13.18], [5.59, 5.35, 13.18], [5.26, 1.63, 13.18], [5.57, 7.15, 13.84], [3.44, 1.98, 14.09], [1.66, 4.75, 14.18], [4.39, 4.75, 14.74], [0.72, 1.98, 14.83], [2.84, 7.15, 15.09], [0.03, 0.02, 15.74], [0.36, 3.74, 15.74], [2.53, 1.63, 15.74], [2.86, 5.35, 15.74], [2.51, 3.43, 16.39], [1.05, 5.71, 16.65], [4.06, 1.03, 16.73], [1.33, 1.03, 17.3], [3.77, 5.71, 17.39], [5.24, 3.43, 17.64], [3.09, 3.74, 18.29], [2.76, 0.02, 18.29], [5.59, 5.35, 18.29], [5.26, 1.63, 18.29], [5.57, 7.15, 18.95], [3.44, 1.98, 19.2], [1.66, 4.75, 19.29], [4.39, 4.75, 19.86], [0.72, 1.98, 19.94], [2.84, 7.15, 20.2], [0.03, 0.02, 20.85], [0.36, 3.74, 20.85], [2.53, 1.63, 20.85], [2.86, 5.35, 20.85], [2.51, 3.43, 21.5], [1.08, 5.75, 21.83], [4.09, 1.03, 21.83], [1.36, 1.0, 22.46], [3.78, 5.66, 22.53], [5.34, 3.45, 22.8], [3.03, 3.93, 23.39], [4.07, 14.75, 23.33], [5.62, 5.35, 23.45], [5.26, 1.62, 23.32], [5.45, 7.18, 24.1], [3.39, 2.15, 24.16], [1.65, 4.88, 24.56], [4.43, 4.82, 25.06], [0.59, 1.93, 25.1], [2.89, 7.26, 25.8], [5.16, 0.1, 25.9], [0.43, 3.75, 25.9], [2.47, 1.57, 25.64], [2.97, 5.19, 26.23], [2.39, 3.31, 26.66], [1.3, 5.87, 27.22], [3.92, 1.2, 26.82], [2.12, 8.45, 7.14], [4.34, 12.76, 7.24], [6.24, 10.84, 7.37], [3.29, 11.14, 7.84], [3.29, 7.17, 7.83], [5.91, 12.62, 8.15], [6.16, 9.02, 8.05], [6.1, 14.58, 8.2], [4.16, 9.49, 8.91], [2.32, 12.28, 9.08], [5.13, 12.16, 9.79], [1.41, 9.33, 9.74], [3.56, 14.6, 9.95], [0.84, 7.55, 10.76], [1.09, 11.09, 10.69], [3.32, 9.08, 10.53], [3.43, 12.81, 10.61], [3.16, 10.85, 11.25], [1.73, 13.2, 11.55], [4.76, 8.46, 11.59], [1.98, 8.5, 12.17], [4.44, 13.13, 12.27], [5.9, 10.88, 12.53], [3.75, 11.19, 13.18], [3.42, 7.47, 13.18], [6.25, 12.8, 13.18], [5.92, 9.07, 13.18], [6.23, 14.6, 13.84], [4.1, 9.43, 14.09], [2.32, 12.2, 14.18], [5.05, 12.2, 14.74], [1.38, 9.43, 14.83], [3.5, 14.6, 15.09], [0.69, 7.47, 15.74], [1.02, 11.19, 15.74], [3.19, 9.07, 15.74], [3.52, 12.8, 15.74], [3.17, 10.88, 16.39], [1.71, 13.15, 16.65], [4.72, 8.48, 16.73], [1.99, 8.48, 17.3], [4.43, 13.15, 17.39], [5.9, 10.88, 17.64], [3.75, 11.19, 18.29], [3.42, 7.47, 18.29], [6.25, 12.8, 18.29], [5.92, 9.07, 18.29], [6.23, 14.6, 18.95], [4.1, 9.43, 19.2], [2.32, 12.2, 19.29], [5.05, 12.2, 19.86], [1.38, 9.43, 19.94], [3.5, 14.6, 20.2], [0.69, 7.47, 20.85], [1.02, 11.19, 20.85], [3.19, 9.07, 20.85], [3.52, 12.8, 20.85], [3.17, 10.88, 21.5], [1.72, 13.16, 21.84], [4.73, 8.48, 21.88], [2.02, 8.47, 22.5], [4.43, 13.08, 22.53], [5.93, 10.87, 22.9], [3.7, 11.35, 23.44], [3.42, 7.33, 23.44], [6.25, 12.83, 23.46], [5.89, 9.02, 23.36], [6.15, 14.65, 24.04], [4.06, 9.53, 24.38], [2.24, 12.25, 24.56], [5.01, 12.3, 25.12], [1.2, 9.31, 25.19], [3.6, 14.6, 25.29], [6.0, 7.3, 25.97], [6.36, 11.1, 25.6], [3.01, 9.22, 25.87], [3.55, 12.84, 26.27], [2.64, 11.02, 26.8], [1.9, 13.8, 27.05], [4.22, 8.82, 27.39], [2.63, 8.68, 38.94], [3.89, 12.99, 38.62], [5.25, 10.64, 38.34], [2.43, 11.31, 37.07], [3.82, 9.05, 36.73], [5.21, 13.29, 36.41], [5.27, 10.66, 35.03], [2.54, 9.98, 34.67], [2.58, 12.64, 34.31], [5.27, 13.28, 33.08], [1.24, 10.98, 32.66], [3.98, 10.31, 32.3], [2.6, 12.66, 30.9], [5.37, 11.92, 30.66], [1.36, 9.65, 30.34], [3.84, 10.49, 28.74], [4.22, 13.02, 28.65], [1.12, 12.26, 28.28], [4.01, 3.72, 38.94], [5.27, 8.02, 38.62], [1.18, 5.68, 38.34], [3.81, 6.35, 37.07], [5.19, 4.08, 36.73], [1.14, 8.32, 36.41], [1.19, 5.69, 35.03], [3.92, 5.02, 34.67], [3.96, 7.67, 34.31], [1.2, 8.31, 33.05], [2.6, 6.02, 32.61], [5.36, 5.34, 32.3], [4.05, 7.67, 30.96], [1.31, 6.98, 30.53], [2.7, 4.72, 30.34], [5.39, 5.45, 28.71], [5.49, 8.18, 28.7], [2.75, 7.28, 28.18], [1.25, 13.65, 38.94], [1.19, 3.06, 38.62], [2.56, 0.72, 38.34], [5.18, 1.38, 37.07], [2.44, 14.01, 36.73], [2.51, 3.36, 36.41], [2.57, 0.73, 35.03], [5.3, 0.05, 34.67], [5.34, 2.71, 34.31], [2.57, 3.34, 33.02], [4.0, 1.04, 32.64], [1.28, 0.39, 32.3], [5.41, 2.71, 30.89], [2.71, 1.97, 30.5], [5.38, 14.6, 30.37], [1.22, 0.13, 28.76], [1.13, 2.85, 28.7], [3.83, 2.64, 28.23]], "relaxed_positions_A": [[1.46, 1.0, 7.14], [3.68, 5.32, 7.24], [5.58, 3.39, 7.37], [2.63, 3.69, 7.84], [3.95, 14.62, 7.83], [5.25, 5.17, 8.15], [5.5, 1.57, 8.05], [5.44, 7.13, 8.2], [3.5, 2.04, 8.91], [1.66, 4.83, 9.08], [4.47, 4.71, 9.79], [0.75, 1.89, 9.74], [2.9, 7.15, 9.95], [0.18, 0.11, 10.76], [0.43, 3.65, 10.69], [2.66, 1.63, 10.53], [2.77, 5.36, 10.61], [2.5, 3.41, 11.25], [1.07, 5.75, 11.55], [4.1, 1.02, 11.59], [1.32, 1.06, 12.17], [3.78, 5.69, 12.27], [5.24, 3.43, 12.53], [3.09, 3.74, 13.18], [2.76, 0.02, 13.18], [5.59, 5.35, 13.18], [5.26, 1.63, 13.18], [5.57, 7.15, 13.84], [3.44, 1.98, 14.09], [1.66, 4.75, 14.18], [4.39, 4.75, 14.74], [0.72, 1.98, 14.83], [2.84, 7.15, 15.09], [0.03, 0.02, 15.74], [0.36, 3.74, 15.74], [2.53, 1.63, 15.74], [2.86, 5.35, 15.74], [2.51, 3.43, 16.39], [1.05, 5.71, 16.65], [4.06, 1.03, 16.73], [1.33, 1.03, 17.3], [3.77, 5.71, 17.39], [5.24, 3.43, 17.64], [3.09, 3.74, 18.29], [2.76, 0.02, 18.29], [5.59, 5.35, 18.29], [5.26, 1.63, 18.29], [5.57, 7.15, 18.95], [3.44, 1.98, 19.2], [1.66, 4.75, 19.29], [4.39, 4.75, 19.86], [0.72, 1.98, 19.94], [2.84, 7.15, 20.2], [0.03, 0.02, 20.85], [0.36, 3.74, 20.85], [2.53, 1.63, 20.85], [2.86, 5.35, 20.85], [2.51, 3.43, 21.5], [1.07, 5.74, 21.78], [4.08, 1.03, 21.8], [1.34, 1.01, 22.4], [3.77, 5.68, 22.5], [5.32, 3.46, 22.75], [3.08, 3.95, 23.46], [4.05, 14.78, 23.34], [5.65, 5.34, 23.46], [5.25, 1.65, 23.34], [5.51, 7.18, 24.08], [3.4, 2.11, 24.13], [1.68, 4.88, 24.5], [4.46, 4.81, 25.0], [0.66, 1.97, 25.04], [2.93, 7.27, 25.77], [5.27, 0.06, 25.9], [0.53, 3.81, 25.91], [2.52, 1.55, 25.68], [3.16, 5.16, 26.4], [2.5, 3.31, 26.64], [1.44, 5.78, 27.26], [4.04, 1.16, 26.75], [2.12, 8.45, 7.14], [4.34, 12.76, 7.24], [6.24, 10.84, 7.37], [3.29, 11.14, 7.84], [3.29, 7.17, 7.83], [5.91, 12.62, 8.15], [6.16, 9.02, 8.05], [6.1, 14.58, 8.2], [4.16, 9.49, 8.91], [2.32, 12.28, 9.08], [5.13, 12.16, 9.79], [1.41, 9.33, 9.74], [3.56, 14.6, 9.95], [0.84, 7.55, 10.76], [1.09, 11.09, 10.69], [3.32, 9.08, 10.53], [3.43, 12.81, 10.61], [3.16, 10.85, 11.25], [1.73, 13.2, 11.55], [4.76, 8.46, 11.59], [1.98, 8.5, 12.17], [4.44, 13.13, 12.27], [5.9, 10.88, 12.53], [3.75, 11.19, 13.18], [3.42, 7.47, 13.18], [6.25, 12.8, 13.18], [5.92, 9.07, 13.18], [6.23, 14.6, 13.84], [4.1, 9.43, 14.09], [2.32, 12.2, 14.18], [5.05, 12.2, 14.74], [1.38, 9.43, 14.83], [3.5, 14.6, 15.09], [0.69, 7.47, 15.74], [1.02, 11.19, 15.74], [3.19, 9.07, 15.74], [3.52, 12.8, 15.74], [3.17, 10.88, 16.39], [1.71, 13.15, 16.65], [4.72, 8.48, 16.73], [1.99, 8.48, 17.3], [4.43, 13.15, 17.39], [5.9, 10.88, 17.64], [3.75, 11.19, 18.29], [3.42, 7.47, 18.29], [6.25, 12.8, 18.29], [5.92, 9.07, 18.29], [6.23, 14.6, 18.95], [4.1, 9.43, 19.2], [2.32, 12.2, 19.29], [5.05, 12.2, 19.86], [1.38, 9.43, 19.94], [3.5, 14.6, 20.2], [0.69, 7.47, 20.85], [1.02, 11.19, 20.85], [3.19, 9.07, 20.85], [3.52, 12.8, 20.85], [3.17, 10.88, 21.5], [1.71, 13.14, 21.79], [4.73, 8.49, 21.84], [2.0, 8.48, 22.47], [4.42, 13.11, 22.5], [5.89, 10.87, 22.84], [3.73, 11.36, 23.49], [3.36, 7.27, 23.57], [6.26, 12.83, 23.46], [5.88, 9.04, 23.36], [6.18, 14.65, 24.03], [4.06, 9.49, 24.37], [2.25, 12.23, 24.5], [5.02, 12.29, 25.05], [1.24, 9.37, 25.13], [3.6, 14.6, 25.28], [6.23, 7.12, 25.9], [6.4, 11.15, 25.63], [3.02, 9.21, 25.89], [3.6, 12.84, 26.29], [2.69, 11.04, 26.76], [1.97, 13.78, 27.07], [4.23, 8.9, 27.41], [2.67, 8.62, 38.92], [3.94, 12.93, 38.6], [5.3, 10.58, 38.31], [2.47, 11.25, 37.04], [3.86, 8.99, 36.71], [5.26, 13.23, 36.39], [5.31, 10.6, 35.0], [2.59, 9.92, 34.65], [2.62, 12.58, 34.28], [5.31, 13.21, 33.05], [1.26, 10.9, 32.66], [4.01, 10.24, 32.31], [2.67, 12.61, 30.95], [5.42, 11.86, 30.67], [1.38, 9.64, 30.33], [3.87, 10.5, 28.81], [4.31, 12.98, 28.61], [1.22, 12.23, 28.3], [4.05, 3.66, 38.92], [5.31, 7.96, 38.6], [1.22, 5.62, 38.31], [3.85, 6.29, 37.04], [5.24, 4.02, 36.71], [1.18, 8.26, 36.39], [1.24, 5.63, 35.0], [3.96, 4.96, 34.65], [4.0, 7.61, 34.28], [1.23, 8.22, 33.02], [2.65, 5.95, 32.58], [5.4, 5.29, 32.25], [4.07, 7.64, 30.95], [1.32, 6.97, 30.52], [2.71, 4.69, 30.28], [5.38, 5.42, 28.66], [5.55, 8.18, 28.62], [2.82, 7.33, 28.23], [1.3, 13.59, 38.92], [1.24, 3.0, 38.6], [2.6, 0.66, 38.31], [5.23, 1.33, 37.04], [2.48, 13.95, 36.71], [2.56, 3.3, 36.39], [2.61, 0.67, 35.0], [5.34, -0.01, 34.65], [5.38, 2.65, 34.28], [2.61, 3.29, 32.97], [4.05, 1.0, 32.62], [1.36, 0.32, 32.28], [5.5, 2.64, 30.86], [2.78, 1.93, 30.5], [5.48, 14.55, 30.35], [1.34, 0.13, 28.81], [1.27, 2.82, 28.62], [3.92, 2.55, 28.22]], "largest_force_eV_per_A": 0.07}, "notes_on_the_results": {"warnings": ["The crystals have begun to react or mix, and the values include that. These atoms have lost at least half of their shortest bonds to their own crystal, and are bonded to the other: 1 O of LiTaO₃ (from Li to Ni)."]}, "run_times": ["structure search with the learned potential PET-MAD and D3 (214 atoms): 665 s on 16 vCPUs (AMD EPYC).", "r²SCAN+rVV10 potentials and edges of a bulk crystal in our DFT code (10 atoms): 17 s on 16 vCPUs (Intel Xeon).", "HSE06 band edges of a bulk crystal in our DFT code (10 atoms): 10 s on 16 vCPUs (AMD EPYC).", "r²SCAN+rVV10 relaxation of a slab in our DFT code, 5 runs (54 to 214 atoms): 195 to 2,014 s each on 16 vCPUs (Intel Xeon).", "r²SCAN+rVV10 single point of a slab in our DFT code, 5 runs (54 to 214 atoms): 39 to 630 s each on 16 vCPUs (AMD EPYC, Intel Xeon)."]}